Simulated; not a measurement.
{"series": "Diffusion of Ge along the Σ3 (111)[1-10] symmetric tilt boundary of metals", "what_changes": "the host", "about": "These values are gathered from the members' own records, and the series may have further members that aren't given here. A pair of members is compared in the methods that have both. The methods disagree on it if two put it in opposite orders, each by more than any stated margin, and it's otherwise too close to tell if one is within that margin. Signs are counted likewise. A percentage is null where the mean size is within the margin. Agreement between methods doesn't show that they're right.", "quantities": [{"quantity": "activation energy in the easiest direction, in eV", "methods_and_checks": ["r²SCAN forms and saddles in the DFT code, from a learned potential's search, with the other methods as single points on those structures, scaled to their own lattices. They're at 0 K, with one defect in a small periodic cell. Each activation energy counts from the lowest state in its own cell, so a boundary that binds the mover can have a higher one than the crystal and still carry more. H, B, C, N and O were made to travel only as interstitials. This sort missed its lab check, of activation energies in metals. Differences between guests in one metal were off by 0.41 eV, or 148% of their measured size. Differences between metals' self-diffusion were off by 0.50 eV, or 54% of their measured size. Most guests' measurements are of the triple product, which includes segregation, and were compared with the route's top over the guest in the perfect crystal. The median of three of our higher-energy boundaries stood for a polycrystal. Each was taken in its easiest direction, though a real polycrystal needs the harder ones too."], "members": [{"member": "Cu (fcc)", "r²SCAN": 1.76, "PBEsol": 1.88, "RPBE": 1.51}, {"member": "Mo (bcc)", "r²SCAN": 1.84, "PBEsol": 1.85, "RPBE": 1.68}], "agreement": {"margin": 0.05, "all methods": {"on_each_member's_sign": {"agree": 2, "disagree": 0}, "on_each_pair's_order": {"agree": 0, "disagree": 0, "too_close_to_tell": 1}}, "PBEsol against r²SCAN": {"on_each_member's_sign": {"agree": 2, "disagree": 0}, "on_each_pair's_order": {"agree": 0, "disagree": 0, "too_close_to_tell": 1}, "mean_difference": 0.065, "mean_absolute_difference_as_percent_of_the_mean_size": 3.6, "mean_absolute_difference_in_changes_between_members_as_percent_of_their_mean_size": 137.5}, "RPBE against r²SCAN": {"on_each_member's_sign": {"agree": 2, "disagree": 0}, "on_each_pair's_order": {"agree": 1, "disagree": 0}, "mean_difference": -0.205, "mean_absolute_difference_as_percent_of_the_mean_size": 11.4, "mean_absolute_difference_in_changes_between_members_as_percent_of_their_mean_size": 112.5}}}, {"quantity": "segregation energy of the lowest state, in eV (negative where it's bound)", "methods_and_checks": ["r²SCAN forms and saddles in the DFT code, from a learned potential's search, with the other methods as single points on those structures, scaled to their own lattices. They're at 0 K, with one defect in a small periodic cell. Each activation energy counts from the lowest state in its own cell, so a boundary that binds the mover can have a higher one than the crystal and still carry more. H, B, C, N and O were made to travel only as interstitials. This sort missed its lab check, of activation energies in metals. Differences between guests in one metal were off by 0.41 eV, or 148% of their measured size. Differences between metals' self-diffusion were off by 0.50 eV, or 54% of their measured size. Most guests' measurements are of the triple product, which includes segregation, and were compared with the route's top over the guest in the perfect crystal. The median of three of our higher-energy boundaries stood for a polycrystal. Each was taken in its easiest direction, though a real polycrystal needs the harder ones too."], "members": [{"member": "Cu (fcc)", "RPBE": 0.0}, {"member": "Mo (bcc)", "r²SCAN": -0.9, "PBEsol": -0.74, "RPBE": -0.76}]}, {"quantity": "activation energy in the easiest direction less the perfect crystal's, in eV", "methods_and_checks": ["r²SCAN forms and saddles in the DFT code, from a learned potential's search, with the other methods as single points on those structures, scaled to their own lattices. They're at 0 K, with one defect in a small periodic cell. Each activation energy counts from the lowest state in its own cell, so a boundary that binds the mover can have a higher one than the crystal and still carry more. H, B, C, N and O were made to travel only as interstitials. This sort missed its lab check, of activation energies in metals. Differences between guests in one metal were off by 0.41 eV, or 148% of their measured size. Differences between metals' self-diffusion were off by 0.50 eV, or 54% of their measured size. Most guests' measurements are of the triple product, which includes segregation, and were compared with the route's top over the guest in the perfect crystal. The median of three of our higher-energy boundaries stood for a polycrystal. Each was taken in its easiest direction, though a real polycrystal needs the harder ones too."], "members": [{"member": "Cu (fcc)", "RPBE": 0.0}, {"member": "Mo (bcc)", "r²SCAN": -2.37, "PBEsol": -2.18, "RPBE": -2.07}]}, {"quantity": "activation energy of that mover's dilute flux in the easiest direction less the perfect crystal's, in eV (with the segregation energy counted)", "methods_and_checks": ["r²SCAN forms and saddles in the DFT code, from a learned potential's search, with the other methods as single points on those structures, scaled to their own lattices. They're at 0 K, with one defect in a small periodic cell. Each activation energy counts from the lowest state in its own cell, so a boundary that binds the mover can have a higher one than the crystal and still carry more. H, B, C, N and O were made to travel only as interstitials. This sort missed its lab check, of activation energies in metals. Differences between guests in one metal were off by 0.41 eV, or 148% of their measured size. Differences between metals' self-diffusion were off by 0.50 eV, or 54% of their measured size. Most guests' measurements are of the triple product, which includes segregation, and were compared with the route's top over the guest in the perfect crystal. The median of three of our higher-energy boundaries stood for a polycrystal. Each was taken in its easiest direction, though a real polycrystal needs the harder ones too."], "members": [{"member": "Cu (fcc)", "r²SCAN": 0.0}, {"member": "Mo (bcc)", "r²SCAN": -3.27, "PBEsol": -2.92, "RPBE": -2.84}]}]}